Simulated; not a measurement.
{"material": "Pm-3m MgAu(111) on C222₁ BaNb₂O₆(021)", "family": "metals on semiconductors and insulators", "design": {"substrate": "BaNb2O6", "film": "MgAu", "fit": 1}, "method": "One abrupt interface between two stoichiometric slabs in vacuum, at 0 K, with the film strained to the substrate. Indices are on the axes of each space group's standard setting. Each crystal was relaxed beforehand in r²SCAN+rVV10 in VASP. The learned potential PET-MAD ranked its faces and endings, and with D3 chose the arrangement, and but for magnetic metals and some other magnets set the film's thinning and inner displacements and each slab's far face, which DFT holds as they are. r²SCAN+rVV10 in our DFT code (PAW, 480 eV, dipole correction) relaxed up to 6 Å on each side of the interface, and the same atoms of each slab alone, for up to three pairs of endings. The values are those of the pair with the highest work of separation less the cost of its two cuts, which is the potential's less what the bare slabs gain in DFT. Band edges are those of the unstrained bulk crystals in HSE06, plus any spin–orbit shift from r²SCAN in VASP, lined up by the atoms' potentials in each slab's middle, and followed to the interface along any field there.", "check_against_measurements": {"summary": "The barriers were compared with published measurements on 249 pairs, whatever face was measured and with a pair's two barriers related by its measured gap, and were 0.45 eV off for electrons and 0.53 for holes (root mean square), with the largest misses on wide gaps. Their differences between two substrates under one metal beat predicting none, though for electrons only narrowly without the gaps of over 5 eV, but those between two metals on one substrate didn't: they were 0.44 eV off against 0.38, though 70% of those measured at 0.2 eV or more had the right sign. The works were compared with those of 62 pairs, mostly from liquid drops on ceramics or glass and then raised by 28% (the median by which the solid metals' calculated surface energies exceed their liquids' measured surface tensions), and were 0.76 J/m² too high on average, most of all on nitrides, SiC and diamond, and their differences were worse than predicting none (1.04 against 0.54 J/m²). The dipole is unchecked. Where two metals' barriers were calculated to differ by 0.65 eV or more, the measured difference was typically a third of that, so a ranking of metals is the calculation's, and may not hold in real contacts. The 25 electron barriers that were calculated at 0.6 eV or less, with 1.5 eV or more for holes, were 0.5 eV too low on average. About a fifth of the library was added after this comparison: most of its magnets, ordered alloys and semimetals, every crystal of over 24 atoms, and those with Pr, Nd or a noble gas. Eleven electron barriers with those metals, seven of them Cr's, were then 0.77 eV off, or 0.43 without Cr on BN, which was 2.2 eV too low. Three more were stopped unfinished.", "properties": {"electron barrier": {"bar": "missed, with an error in a change of substrate of 0.63 eV, against a bar of 0.40 and 1.31 for predicting no change", "least_change_taken_as_resolved": "0.65 eV"}, "hole barrier": {"bar": "missed, with an error in a change of substrate of 0.80 eV, against a bar of 0.40 and 1.71 for predicting no change", "least_change_taken_as_resolved": "0.8 eV"}}, "failed": {"a barrier's change between two metals on one substrate": "an error of 0.44 eV, against a bar of 0.40 and 0.38 for predicting no change", "work of separation": "an error in a change of 1.04 J/m², against a bar of 0.45 and 0.54 for predicting no change"}}, "known_limit": "Against measurements of liquid metals on crystals with a gap, this method's works of separation did worse than predicting no change. They are those of ideal, clean faces, and can be many times the measured ones, above all on diamond, SiC and nitrides.", "warnings": ["Only those faces of BaNb₂O₆ that have small cells were tried, so it may have one of lower energy.", "Nothing tests how far the two crystals would react in time, or whether this interface could be grown. Other faces, endings or oxygen contents can give very different values."], "caution": "Some of these results are doubtful; see the notes after them.", "substrate": {"formula": "BaNb2O6", "space_group": "C222_1", "lattice_lengths_A": [7.748, 12.237, 10.291], "face": "(021)", "cells_in_the_ending": 1, "outer_planes_before_relaxing": "BaO₃, Ba at 0.6 Å, Nb₂O₅ at 1.5 Å, Nb₂ at 1.9 Å (the cut goes through a plane of Ba₂O₆, and leaves it partly filled, with BaO₃)", "on_the_relaxed_bare_face": "each element's outermost atom lies at a depth of 0.0 Å for O, 0.5 Å for Ba and 1.6 Å for Nb", "hse06_gap_eV": 4.34, "r2scan_rvv10_gap_without_spin_orbit_coupling_eV": 3.36, "spin_orbit_coupling_included": true, "bare_ionisation_energy_eV": 7.12, "bare_electron_affinity_eV": 2.78}, "film": {"formula": "MgAu", "space_group": "Pm-3m", "lattice_lengths_A": [3.253, 3.253, 3.253], "face": "(111)", "cells_in_the_ending": 1, "outer_planes_before_relaxing": "Mg, Au at 0.9 Å, Mg at 1.9 Å, Au at 2.8 Å", "on_the_relaxed_bare_face": "each element's outermost atom lies at a depth of 0.0 Å for Mg and 0.8 Å for Au", "note": "The lattice lengths are the unstrained crystal's, and the bare levels the strained film's.", "bare_work_function_eV": 3.61}, "fit": "5 cells of MgAu(111) on 1 of BaNb₂O₆(021), with [1-21] along [100], in 92.8 Å² and 214 atoms; the film is strained by +4.1% and −2.8% in the plane and +0.0% along its normal", "values": {"electron_barrier_eV": 0.25, "hole_barrier_eV": 4.09, "work_of_separation_J_per_m2": 0.86, "shortest_distance_across_A": 1.91, "interface_dipole_eV": 0.59}, "standard_errors": {"electron_barrier_eV": 0.2, "hole_barrier_eV": 0.2, "interface_dipole_eV": 0.41, "shortest_distance_across_A": 0.01}, "definitions": {"electron_barrier_eV": "The substrate's conduction edge less the Fermi level.", "hole_barrier_eV": "The Fermi level less the substrate's valence edge.", "work_of_separation_J_per_m2": "The energy to part the interface into two relaxed slabs, with the film still strained.", "shortest_distance_across_A": "The shortest distance between an atom of the substrate and one of the film.", "interface_dipole_eV": "How far joining raises the film's levels against the substrate's, from where a common vacuum level puts them.", "standard_errors": "Rough allowances for tied endings, a field in a slab, charge in r²SCAN's bands or a semimetal's gap on the k-mesh. They aren't statistical, and leave out the method's own error."}, "search": ["the learned potential PET-MAD, with D3's dispersion, relaxed 32 placings of 2 pairs of endings, and has a work of separation of 1.09 J/m² for this one", "BaNb₂O₆ ends, before relaxing and in one cell of its face, in BaO₃, Ba at 0.6 Å, Nb₂O₅ at 1.5 Å, Nb₂ at 1.9 Å (the cut goes through a plane of Ba₂O₆, and leaves it partly filled, with BaO₃)", "MgAu ends, before relaxing and in one cell of its face, in Mg, Au at 0.9 Å, Mg at 1.9 Å, Au at 2.8 Å"], "other_endings": ["in the same DFT with MgAu ending in Au, Mg at 0.9 Å, Au at 1.9 Å, Mg at 2.8 Å, which ranks 0.01 J/m² behind: electron barrier 0.28 eV, hole barrier 4.06 eV, dipole +1.29 eV and work of separation 0.85 J/m², with a bare work function of 4.35 eV for MgAu and Mg–O nearest across (its joined cell's furthest atom, of Mg, moved 1.51 Å; less sure, for charge in r²SCAN's own bands and a rearranged joined cell)", "another pair of endings ties with the first, in this ranking or in the potential's alone, so its values could have come first"], "bonding": "shortest distance across 1.91 Å (Mg–O, the film's atom first); contacts within 1.17 times their covalent radii and 0.7 Å of both atoms' shortest: Mg–O 4.3 per nm² at 1.91–2.13 Å, Au–Ba 2.2 per nm² at 3.34–3.52 Å, Mg–Ba 2.2 per nm² at 3.70–3.78 Å", "structure": {"cell_A": [[7.748, 0.0, 0.0], [-3.874, 11.973, 0.0], [0.0, 0.0, 50.4]], "symbols": "O Ba O O Ba O Nb O O Nb O O Nb Nb O O O O O O O O Nb Nb O O Nb O O Nb O Ba O O Ba O O Ba O O Ba O Nb O O Nb O O Nb Nb O O O O O O O O Nb Nb O O Nb O O Nb O Ba O O Ba O O Ba O O Ba O Nb O O Nb O O Nb Nb O O O O O O O O Nb Nb O O Nb O O Nb O Ba O O Ba O O Ba O O Ba O Nb O O Nb O O Nb Nb O O O O O O O O Nb Nb O O Nb O O Nb O Ba O O Ba O Au Mg Au Mg Au Mg Au Mg Au Mg Au Mg Au Mg Au Mg Au Mg Au Mg Au Mg Au Mg Au Mg Au Mg Au Mg Au Mg Au Mg Au Mg Au Mg Au Mg Au Mg Au Mg Au Mg Au Mg Au Mg Au Mg Au Mg Au Mg Au Mg Au Mg Au Mg Au Mg Au Mg Au Mg Au Mg", "substrate_atoms": 144, "positions_from_the_learned_potential_A": [[5.54, 0.83, 7.69], [3.91, 8.93, 8.13], [2.1, 7.1, 7.99], [-2.1, 6.92, 7.9], [3.98, 2.82, 8.63], [-3.7, 11.83, 8.88], [1.88, 6.39, 9.61], [-1.73, 10.06, 9.43], [-0.01, 6.03, 9.64], [-1.94, 6.27, 9.54], [3.92, 6.63, 9.96], [1.82, 10.15, 9.29], [1.92, 0.05, 9.81], [6.02, 0.12, 9.23], [6.1, 1.84, 10.19], [1.6, 1.94, 10.11], [3.72, 0.36, 9.5], [2.3, 4.54, 10.0], [5.49, 4.42, 9.9], [3.92, 9.24, 10.86], [1.68, 7.6, 11.11], [-1.62, 7.48, 11.14], [-1.95, 9.36, 11.22], [1.86, 9.67, 11.23], [-2.11, 11.52, 11.58], [3.87, 2.82, 11.46], [6.01, 3.24, 11.48], [0.01, 3.8, 11.54], [2.16, 11.52, 11.45], [2.04, 3.26, 11.5], [0.01, 9.77, 11.63], [3.85, 6.77, 12.66], [6.07, 2.05, 13.05], [1.71, 2.06, 13.04], [3.93, 0.36, 13.12], [-2.39, 9.37, 13.1], [2.42, 9.41, 13.11], [0.0, 6.32, 13.11], [5.56, 4.56, 13.02], [2.2, 4.58, 13.05], [-0.0, 0.07, 13.62], [-0.0, 8.93, 14.5], [5.94, 3.41, 14.6], [2.19, 7.16, 14.61], [3.88, 2.87, 14.62], [2.09, 3.34, 14.63], [-0.01, 3.86, 14.63], [-2.19, 7.15, 14.64], [1.79, 9.16, 14.91], [-2.06, 9.17, 14.98], [-1.65, 11.09, 15.22], [1.65, 11.1, 15.22], [3.88, 9.41, 15.36], [6.25, 1.83, 15.7], [1.46, 1.83, 15.7], [0.01, 6.22, 16.04], [5.52, 4.54, 16.18], [2.23, 4.54, 16.18], [1.81, 6.47, 16.42], [-2.09, 6.48, 16.49], [1.68, 8.48, 16.76], [3.87, 11.77, 16.77], [2.09, 0.32, 16.77], [3.88, 0.79, 16.77], [-1.69, 8.47, 16.79], [5.94, 0.26, 16.8], [3.87, 6.7, 16.9], [0.0, 3.59, 17.77], [-1.68, 10.99, 18.25], [1.69, 10.97, 18.27], [3.87, 9.27, 18.3], [1.5, 6.25, 18.33], [-1.46, 6.25, 18.33], [3.87, 3.24, 18.36], [1.69, 1.54, 18.38], [6.06, 1.52, 18.41], [0.0, 8.92, 18.88], [3.87, 5.81, 19.76], [2.06, 0.28, 19.86], [6.06, 4.04, 19.87], [3.88, 11.72, 19.88], [5.96, 0.21, 19.88], [3.87, 0.73, 19.89], [1.68, 4.02, 19.89], [5.66, 6.03, 20.17], [1.81, 6.04, 20.24], [2.23, 7.97, 20.47], [-2.23, 7.97, 20.48], [0.01, 6.28, 20.62], [-1.5, 10.68, 20.96], [1.46, 10.68, 20.96], [3.88, 3.1, 21.29], [1.65, 1.41, 21.44], [6.1, 1.41, 21.44], [5.69, 3.34, 21.68], [1.79, 3.35, 21.75], [5.56, 5.36, 22.02], [-0.01, 8.65, 22.03], [2.09, 9.17, 22.03], [3.88, 9.63, 22.03], [2.19, 5.34, 22.05], [-1.81, 9.1, 22.06], [-0.0, 3.57, 22.16], [3.87, 0.46, 23.03], [2.18, 7.94, 23.61], [-2.18, 7.9, 23.65], [-0.01, 6.17, 23.48], [5.36, 3.1, 23.59], [2.42, 3.15, 23.61], [-0.01, 0.18, 23.42], [1.7, 10.48, 23.64], [-1.7, 10.42, 23.69], [3.88, 5.8, 23.96], [-0.01, 2.9, 25.1], [2.0, 9.31, 25.12], [2.07, 0.99, 25.1], [0.02, 8.67, 25.17], [-1.76, 9.16, 25.17], [3.86, 9.6, 25.22], [5.65, 0.96, 25.25], [1.81, 3.13, 25.43], [5.7, 2.84, 25.46], [6.0, 4.98, 25.59], [1.73, 5.08, 25.62], [3.9, 3.24, 25.86], [2.28, 7.93, 26.73], [-2.35, 7.84, 26.61], [0.16, 0.17, 27.18], [1.68, 10.61, 26.51], [-1.63, 10.53, 26.6], [1.97, 0.45, 26.86], [5.67, 0.38, 27.37], [1.78, 2.44, 27.25], [3.81, 5.72, 27.29], [-1.88, 6.05, 27.1], [-0.02, 6.46, 27.13], [6.01, 2.3, 27.4], [1.92, 6.19, 27.22], [3.78, 0.64, 27.69], [3.83, 9.6, 28.04], [6.02, 5.12, 28.73], [1.67, 5.65, 29.06], [3.98, 3.39, 28.66], [2.21, 11.64, 29.02], [3.01, 4.17, 42.71], [1.77, 1.78, 42.12], [4.36, 1.78, 41.21], [3.14, 4.17, 40.12], [1.9, 1.78, 39.26], [4.53, 1.78, 38.34], [3.3, 4.17, 37.38], [2.01, 1.77, 36.44], [4.67, 1.76, 35.53], [3.37, 4.19, 34.63], [2.14, 1.74, 33.79], [4.68, 1.8, 32.67], [3.38, 4.13, 31.9], [1.82, 1.73, 31.15], [3.01, 8.96, 42.71], [1.77, 6.57, 42.12], [4.36, 6.57, 41.21], [3.14, 8.96, 40.12], [1.9, 6.56, 39.26], [4.53, 6.56, 38.34], [3.3, 8.96, 37.38], [2.01, 6.56, 36.44], [4.63, 6.58, 35.45], [3.43, 8.99, 34.53], [2.2, 6.65, 33.63], [4.78, 6.56, 32.54], [3.55, 8.9, 31.55], [2.25, 6.52, 30.77], [-0.86, 6.57, 42.71], [5.64, 4.17, 42.12], [0.49, 4.17, 41.21], [-0.73, 6.57, 40.12], [5.77, 4.17, 39.26], [0.65, 4.17, 38.34], [-0.57, 6.56, 37.38], [5.88, 4.17, 36.44], [0.75, 4.11, 35.52], [-0.46, 6.5, 34.62], [5.92, 4.22, 33.56], [0.82, 4.28, 32.73], [-0.29, 6.75, 31.89], [-0.14, 4.93, 29.81], [6.89, 1.78, 42.71], [1.77, 11.36, 42.12], [-3.39, 11.36, 41.21], [7.02, 1.78, 40.12], [1.9, 11.35, 39.26], [-3.22, 11.35, 38.34], [7.17, 1.77, 37.38], [2.01, 11.35, 36.44], [-3.12, 11.39, 35.52], [-0.51, 1.81, 34.44], [2.16, 11.4, 33.62], [-3.0, 11.22, 32.74], [-0.71, 2.48, 31.41], [2.25, 11.64, 30.91], [-0.86, 11.36, 42.71], [-2.1, 8.96, 42.12], [0.49, 8.96, 41.21], [-0.73, 11.36, 40.12], [-1.97, 8.96, 39.26], [0.65, 8.96, 38.34], [-0.57, 11.35, 37.38], [-1.87, 8.96, 36.44], [0.8, 8.94, 35.5], [-0.48, 11.31, 34.57], [-1.66, 8.85, 33.72], [0.99, 9.08, 32.62], [-0.45, 11.45, 31.79], [-1.54, 9.04, 30.99]], "relaxed_positions_A": [[5.54, 0.83, 7.69], [3.91, 8.93, 8.13], [2.1, 7.1, 7.99], [-2.1, 6.92, 7.9], [3.98, 2.82, 8.63], [-3.7, 11.83, 8.88], [1.88, 6.39, 9.61], [-1.73, 10.06, 9.43], [-0.01, 6.03, 9.64], [-1.94, 6.27, 9.54], [3.92, 6.63, 9.96], [1.82, 10.15, 9.29], [1.92, 0.05, 9.81], [6.02, 0.12, 9.23], [6.1, 1.84, 10.19], [1.6, 1.94, 10.11], [3.72, 0.36, 9.5], [2.3, 4.54, 10.0], [5.49, 4.42, 9.9], [3.92, 9.24, 10.86], [1.68, 7.6, 11.11], [-1.62, 7.48, 11.14], [-1.95, 9.36, 11.22], [1.86, 9.67, 11.23], [-2.11, 11.52, 11.58], [3.87, 2.82, 11.46], [6.01, 3.24, 11.48], [0.01, 3.8, 11.54], [2.16, 11.52, 11.45], [2.04, 3.26, 11.5], [0.01, 9.77, 11.63], [3.85, 6.77, 12.66], [6.07, 2.05, 13.05], [1.71, 2.06, 13.04], [3.93, 0.36, 13.12], [-2.39, 9.37, 13.1], [2.42, 9.41, 13.11], [0.0, 6.32, 13.11], [5.56, 4.56, 13.02], [2.2, 4.58, 13.05], [0.0, 0.07, 13.62], [-0.0, 8.93, 14.5], [5.94, 3.41, 14.6], [2.19, 7.16, 14.61], [3.88, 2.87, 14.62], [2.09, 3.34, 14.63], [-0.01, 3.86, 14.63], [-2.19, 7.15, 14.64], [1.79, 9.16, 14.91], [-2.06, 9.17, 14.98], [-1.65, 11.09, 15.22], [1.65, 11.1, 15.22], [3.88, 9.41, 15.36], [6.25, 1.83, 15.7], [1.46, 1.83, 15.7], [0.01, 6.22, 16.04], [5.52, 4.54, 16.18], [2.23, 4.54, 16.18], [1.81, 6.47, 16.42], [-2.09, 6.48, 16.49], [1.68, 8.48, 16.76], [3.87, 11.77, 16.77], [2.09, 0.32, 16.77], [3.88, 0.79, 16.77], [-1.69, 8.47, 16.79], [5.94, 0.26, 16.8], [3.87, 6.7, 16.9], [0.0, 3.59, 17.77], [-1.68, 10.99, 18.25], [1.69, 10.97, 18.27], [3.87, 9.27, 18.3], [1.5, 6.25, 18.33], [-1.46, 6.25, 18.33], [3.87, 3.24, 18.36], [1.69, 1.54, 18.38], [6.06, 1.52, 18.41], [0.0, 8.92, 18.88], [3.87, 5.81, 19.76], [2.06, 0.28, 19.86], [6.06, 4.04, 19.87], [3.88, 11.72, 19.88], [5.96, 0.21, 19.88], [3.87, 0.73, 19.89], [1.68, 4.02, 19.89], [5.66, 6.03, 20.17], [1.81, 6.04, 20.24], [2.23, 7.97, 20.47], [-2.23, 7.97, 20.48], [0.01, 6.28, 20.62], [-1.5, 10.68, 20.96], [1.46, 10.68, 20.96], [3.88, 3.1, 21.29], [1.65, 1.41, 21.44], [6.1, 1.41, 21.44], [5.69, 3.34, 21.68], [1.79, 3.35, 21.75], [5.56, 5.36, 22.02], [-0.01, 8.65, 22.03], [2.09, 9.17, 22.03], [3.88, 9.63, 22.03], [2.19, 5.34, 22.05], [-1.81, 9.1, 22.06], [-0.0, 3.57, 22.16], [3.87, 0.46, 23.03], [2.19, 7.92, 23.58], [-2.17, 7.89, 23.61], [-0.01, 6.19, 23.52], [5.37, 3.13, 23.57], [2.41, 3.14, 23.59], [-0.0, 0.14, 23.54], [1.7, 10.46, 23.62], [-1.69, 10.42, 23.66], [3.89, 5.77, 24.01], [-0.0, 2.85, 25.07], [1.98, 9.29, 25.13], [2.12, 0.99, 25.12], [0.02, 8.68, 25.15], [-1.8, 9.17, 25.19], [3.86, 9.6, 25.19], [5.63, 0.97, 25.2], [1.81, 3.11, 25.45], [5.71, 2.83, 25.47], [6.02, 4.97, 25.59], [1.71, 5.06, 25.63], [3.89, 3.25, 25.83], [2.29, 7.92, 26.7], [-2.35, 7.85, 26.58], [0.15, 0.17, 27.16], [1.7, 10.61, 26.48], [-1.63, 10.54, 26.57], [1.99, 0.46, 26.9], [5.72, 0.37, 27.37], [1.77, 2.46, 27.26], [3.82, 5.74, 27.26], [-1.87, 6.04, 27.11], [-0.01, 6.5, 27.08], [6.02, 2.31, 27.37], [1.91, 6.19, 27.22], [3.81, 0.65, 27.67], [3.84, 9.6, 28.09], [6.05, 5.08, 28.69], [1.65, 5.62, 29.02], [3.98, 3.39, 28.68], [2.2, 11.61, 29.0], [3.04, 4.18, 42.73], [1.79, 1.79, 42.13], [4.38, 1.79, 41.23], [3.17, 4.18, 40.13], [1.92, 1.78, 39.27], [4.55, 1.78, 38.35], [3.32, 4.18, 37.39], [2.03, 1.78, 36.45], [4.66, 1.76, 35.47], [3.36, 4.2, 34.62], [2.12, 1.74, 33.76], [4.63, 1.81, 32.64], [3.34, 4.12, 31.87], [1.76, 1.72, 31.12], [3.04, 8.97, 42.73], [1.79, 6.58, 42.13], [4.38, 6.58, 41.23], [3.17, 8.97, 40.13], [1.92, 6.57, 39.27], [4.55, 6.57, 38.35], [3.32, 8.96, 37.39], [2.03, 6.57, 36.45], [4.64, 6.58, 35.38], [3.42, 9.0, 34.53], [2.18, 6.66, 33.63], [4.79, 6.5, 32.47], [3.54, 8.85, 31.51], [2.22, 6.49, 30.76], [-0.84, 6.58, 42.73], [5.67, 4.18, 42.13], [0.51, 4.18, 41.23], [-0.71, 6.58, 40.13], [5.8, 4.18, 39.27], [0.67, 4.18, 38.35], [-0.55, 6.57, 37.39], [5.91, 4.18, 36.45], [0.76, 4.12, 35.51], [-0.46, 6.51, 34.62], [5.92, 4.19, 33.58], [0.81, 4.27, 32.74], [-0.29, 6.73, 31.87], [-0.16, 4.87, 29.86], [6.91, 1.79, 42.73], [1.79, 11.37, 42.13], [-3.37, 11.37, 41.23], [7.04, 1.79, 40.13], [1.92, 11.36, 39.27], [-3.2, 11.36, 38.35], [7.2, 1.78, 37.39], [2.03, 11.36, 36.45], [-3.1, 11.42, 35.49], [-0.52, 1.81, 34.44], [2.11, 11.39, 33.63], [-3.04, 11.18, 32.69], [-0.76, 2.47, 31.42], [2.2, 11.7, 30.91], [-0.84, 11.36, 42.73], [-2.08, 8.97, 42.13], [0.51, 8.97, 41.23], [-0.71, 11.36, 40.13], [-1.95, 8.97, 39.27], [0.67, 8.97, 38.35], [-0.55, 11.36, 37.39], [-1.84, 8.96, 36.45], [0.81, 8.96, 35.46], [-0.5, 11.31, 34.55], [-1.67, 8.82, 33.7], [0.99, 9.09, 32.58], [-0.51, 11.44, 31.72], [-1.54, 8.99, 30.97]], "largest_force_eV_per_A": 0.079}, "notes_on_the_results": {"warnings": ["BaNb₂O₆'s bare levels, and so the dipole, are those of its partly filled plane, and may be far from a real surface's. So may the line-up, where the crystals hardly bond.", "The Fermi level has reached r²SCAN's own conduction band, whose carriers hold it back, so the barriers are less sure. The edges are read just behind the relaxed atoms.", "The joined cell has rearranged, moving an atom of Mg in MgAu by 2.1 Å, and another search could end elsewhere.", "The crystals have begun to react or mix, and the values include that. These atoms have lost at least half of their shortest bonds to their own crystal, and are bonded to the other: 1 Mg of MgAu (from Au to O)."]}, "run_times": ["structure search with the learned potential PET-MAD and D3 (214 atoms): 714 s on 16 vCPUs (AMD EPYC).", "r²SCAN+rVV10 potentials and edges of a bulk crystal in our DFT code (36 atoms): 14 s on 16 vCPUs (AMD EPYC).", "HSE06 band edges of a bulk crystal in our DFT code (36 atoms): 18 s on 60 vCPUs (AMD EPYC).", "r²SCAN+rVV10 relaxation of a slab in our DFT code, 5 runs (70 to 214 atoms): 90 to 927 s each on 16 vCPUs (AMD EPYC).", "r²SCAN+rVV10 single point of a slab in our DFT code, 2 runs (214 atoms): 331 to 412 s each on 60 vCPUs (AMD EPYC, Intel Xeon).", "r²SCAN+rVV10 single point of a slab in our DFT code, 3 runs (70 to 144 atoms): 115 to 268 s each on 16 vCPUs (AMD EPYC)."]}